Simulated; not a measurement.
{"formula": "Ca3PN", "space_group": "Pnma", "property": "Bader charges", "method": {"name": "r²SCAN, with Bader's analysis of the density", "program": "our DFT code", "known_error": "In our tests on over 100 crystals, our DFT code's and VASP's mean charges of an element differed by 0.01 e in the median, and by about 0.3 e at most, in perchlorates, where our DFT code's match a calculation with all the electrons."}, "notes": ["A Bader charge is not an oxidation state: in a salt it's usually smaller, and in an alloy it also counts how the atoms share the space.", "Our own script averages the atoms' charges, and gives any maximum of the density on a bond between two like atoms of a non-metal or metalloid to those atoms.", "The remaining notes are on the crystal's structure and ground state.", "The gap in r²SCAN is typically 20 to 30% too narrow, by our tests."], "values": {"mean_charges_e": {"Ca": 1.4, "P": -2.14, "N": -2.06}, "mean_basin_volumes_Å3": {"Ca": 14.1, "P": 42.0, "N": 19.9}}, "structure": {"cell": {"a": 6.701, "b": 9.403, "c": 6.616}, "sites": [["Ca", "4c", 0.0183, 0.25, 0.0653], ["Ca", "8d", 0.2089, 0.0345, 0.7087], ["P", "4c", 0.4628, 0.25, 0.9929], ["N", "4a", 0, 0, 0]], "relaxed_in": "r²SCAN", "starting_structure": "a guess, made by putting other elements into another crystal's structure, and relaxing or resizing it with learned potentials"}, "ground_state": {"method": "r²SCAN", "program": "our DFT code", "energy_above_hull_meV_per_atom": 0, "magnetic_order": "none"}, "run_times": {"this_property": ["Our DFT code, r²SCAN single point with Bader charges (20 atoms, 96 k-points): 29 s on 4 vCPUs (AMD EPYC)."]}}